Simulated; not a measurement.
{"reaction": "Cu(dmap)2 + SiH2I2 → Cu(dmap)I + SiH2IOCH(CH2N(CH3)2)(CH3)", "what": "Exchange of ligands in the gas: dmap on Cu changes places with I on the Si of SiH2I2.", "abbreviations": {"dmap": "1-dimethylamino-2-propoxide, C5H12NO"}, "about": "One reaction of two uncharged molecules in the gas. The first is a precursor for atomic layer or chemical vapour deposition, a fragment of one or the product of its earlier exchanges, and the other a co-reactant, etchant, by-product or radical that it may meet. Such reactions run where doses overlap, and are only analogues of those on a surface. The reaction was listed by rule, so the same pair may react faster in another way, and its molecules may never have been made. Each is taken as a monomer, though some, such as BH3 and many of Al's, dimerise. Formulas show which atoms are joined, and no multiple bonds.", "method": {"program": "PySCF 2.15.1, in Gaussian basis sets with density fitting. Elements beyond Kr have scalar-relativistic core potentials, and lighter ones no relativity.", "search": "The learned potential OrbMol-v2 searched each molecule's shapes, conformers and spins. It sought the path from random guesses with the bonds half made, and by drawing the free molecules together, and followed each saddle down on both sides. Isomers of one complex are taken to interconvert freely.", "structures": "The lowest few forms of each molecule and the lowest path's saddles were relaxed in ωB97X-D3(BJ), in def2-TZVP with def2-SVP on C and H. So were that path's intermediates, and the reactants' complex and the deepest one where the potential binds them by over 34 kJ/mol, in one whole spin. That functional also gave the harmonic vibrations (by finite differences), the dipoles, the Mayer bond orders and the Hirshfeld charges, whose free atoms are spherical, spin-restricted Hartree–Fock ones.", "energies": "Single points on those structures in def2-TZVPD, with no counterpoise correction. ωB97M-V is the main method, and each molecule has the spin that is lowest in it. Open shells are unrestricted, and so is a singlet saddle, pair's complex or molecule with a partly filled d shell, where ωB97X-D3(BJ) finds that lower. Those states were tested for stability only in that functional, from which the others start. The d⁰ molecules of Cr, Ru and Os were tested too, unless a doubt says otherwise, but are taken as open shells only where all four functionals prefer that by 8 kJ/mol or more, since exact exchange favours it. Other singlet molecules are restricted and untested. r²SCAN has no exact exchange, and usually puts barriers too low. Spin–orbit coupling is left out, but for the levels of free O, OH and halogen atoms, which are from separate first-order PBE0 runs in our DFT code.", "thermal_terms": "Ideal gases at 1 bar, of rigid rotors with unscaled harmonic vibrations, each in one conformer. The entropy of modes under about 100 cm⁻¹ is damped by Grimme's formula. All the methods share these terms.", "rates": "Transition-state theory from the free reactants over each saddle, with Eckart's tunnelling. That is in series with their meeting, as hard spheres 5 Å across, and with the products' parting, by detailed balance with such a meeting (or for a single product, with its falling apart at kT/h). They're forward rates, in the limit of high pressure, with any complex in a steady state. An error of 10 kJ/mol changes one eightfold at 300 °C. The shared entropies' error can be tenfold too, and isn't in the spread."}, "known_errors": ["Against measurements on small molecules, ωB97M-V missed three of our five marks. Its reaction enthalpies are off by 7 kJ/mol on average (8%) in 27 cases with no transition metal, which passed, and by 20 (24%) in 14 with one, which missed. Its 16 rates of abstraction are off threefold on average, which passed. Its 12 other rates are off twentyfold, and their changes between like cases by 106%, which missed. The worst are its only two of transition metals: Ti(NMe2)4 with NH3 is ten million times too slow, for no known reason, and Fe(CO)4 with H2, which changes spin, 20,000 times too fast. Its 20 activation energies are off by 7 kJ/mol (42%), which missed. In that order CCSD(T), which lacks that Ti case, is off by 6%, 16%, elevenfold, eightfold and 21%. Four more cases have no calculated rate. Nearly all the rates are of silanes and germanes, and none is of Mo, W, Ru, Rh or Ir, nor of an exchange between centres, a silylation, an addition to an oxo or a transfer of O.", "In 47 random cases with a rate, most of them small, a separate search from other random starts gave one over ten times higher in 1 (2%), by 300,000 times, and over ten times lower in 2.", "DFT refines only the potential's lowest saddle for a stage, unless that fails. "], "molecules": {"Cu(dmap)2": {"spin": "doublet", "reacting_bonds": ["Cu–O 1.88 Å, order 0.75; summed over that group's 2 donor atoms, 1.17"], "charges_e": ["Cu +0.57"], "dipole_D": 0.18, "symmetry_number": 2}, "SiH2I2": {"spin": "singlet", "reacting_bonds": ["Si–I 2.41 Å, order 1.18"], "charges_e": ["Si +0.24"], "dipole_D": 0.84, "symmetry_number": 2}, "Cu(dmap)I": {"spin": "doublet", "reacting_bonds": ["Cu–I 2.44 Å, order 1.02"], "charges_e": ["Cu +0.52"], "dipole_D": 6.68, "symmetry_number": 1}, "SiH2IOCH(CH2N(CH3)2)(CH3)": {"spin": "singlet", "reacting_bonds": ["Si–O 1.66 Å, order 1.11; summed over that group's 2 donor atoms, 1.47"], "charges_e": ["Si +0.29"], "dipole_D": 8.46, "symmetry_number": 1}}, "reaction_enthalpy_at_298_K_kJ_mol": {"ωB97M-V": -71.6, "PW6B95-D3(BJ)": -73.4, "PBE0-D3(BJ)": -72.0, "r²SCAN-D4": -66.4, "range": "7.0 kJ/mol, 10% of their mean size", "signs": "agree"}, "of_which_zero_point_kJ_mol": 6.1, "reaction_entropy_at_298_K_J_mol_K": 23.4, "ωB97M-V_reaction_free_energy_at_1_bar_kJ_mol": {"100 °C": -80.3, "200 °C": -82.5, "300 °C": -84.6, "400 °C": -86.7}, "paths": [{"whole_spin": "doublet", "tries": 240, "path": "The lowest found. A lower one may exist.", "stages": [{"saddle_between": "an intermediate with both the old and the new bonds and the products' complex, by descents in DFT", "imaginary_mode_cm-1": "75i", "enthalpy_over_the_free_reactants_at_298_K_kJ_mol": {"ωB97M-V": -58.2, "PW6B95-D3(BJ)": -63.6, "PBE0-D3(BJ)": -60.0, "r²SCAN-D4": -51.7, "range": "11.9 kJ/mol, 20% of their mean size", "signs": "agree"}, "of_which_zero_point_kJ_mol": 7.2, "entropy_at_298_K_J_mol_K": -202.7, "parting": ["Cu–O 2.06 Å, order 0.31; summed over that group's 2 donor atoms, 0.65", "Si–I 2.73 Å, order 0.69"], "forming": ["Cu–I 2.67 Å, order 0.51", "Si–O 1.77 Å, order 0.75"], "charge_on_the_first_reactants_atoms_e": 0.33, "spin_on_them": 0.97, "structure_Å": "Cu 0.00 0.00 0.00; C -0.57 1.39 -4.00; H 0.16 1.90 -4.65; H -1.31 2.13 -3.65; H -1.10 0.64 -4.60; C 0.14 0.76 -2.81; H 0.82 -0.03 -3.17; O -0.79 0.15 -1.90; C 0.92 1.80 -2.03; H 0.23 2.61 -1.74; H 1.70 2.25 -2.68; N 1.50 1.25 -0.80; C 2.69 0.42 -1.05; H 3.00 -0.03 -0.10; H 2.44 -0.39 -1.74; H 3.51 1.02 -1.47; C 1.84 2.32 0.15; H 0.94 2.92 0.36; H 2.16 1.86 1.09; H 2.63 2.98 -0.25; C 0.51 -0.06 4.04; H 0.86 0.98 4.13; H 1.38 -0.73 4.17; H -0.21 -0.27 4.85; C -0.11 -0.29 2.66; H -0.47 -1.34 2.62; O 0.83 -0.05 1.66; C -1.30 0.64 2.42; H -0.93 1.67 2.51; H -2.12 0.50 3.15; N -1.80 0.45 1.04; C -2.74 -0.68 0.97; H -2.25 -1.60 1.29; H -3.62 -0.49 1.61; H -3.09 -0.82 -0.06; C -2.43 1.66 0.51; H -3.32 1.95 1.10; H -1.71 2.49 0.53; H -2.73 1.49 -0.53; I -3.22 -3.17 -2.03; Si -1.63 -1.28 -2.52; H -2.80 -0.44 -2.92; H -0.91 -1.67 -3.75; I 0.14 -2.53 -0.86"}], "lowest_complexes_found": [{"what": "the products' complex", "enthalpy_over_the_free_reactants_at_298_K_kJ_mol": {"ωB97M-V": -162.3, "PW6B95-D3(BJ)": -162.2, "PBE0-D3(BJ)": -153.6, "r²SCAN-D4": -143.8, "range": "18.5 kJ/mol, 12% of their mean size", "signs": "agree"}, "entropy_at_298_K_J_mol_K": -194.5, "parting": ["Cu–N 2.14 Å, order 0.38; summed over that group's 2 donor atoms, 0.45", "Si–I 3.61 Å, order 0.09"], "forming": ["Cu–I 2.56 Å, order 0.83", "Si–O 1.65 Å, order 1.07"], "charge_on_the_first_reactants_atoms_e": 0.28, "spin_on_them": 0.92}, {"what": "an intermediate with both the old and the new bonds", "enthalpy_over_the_free_reactants_at_298_K_kJ_mol": {"ωB97M-V": -74.8, "PW6B95-D3(BJ)": -77.1, "PBE0-D3(BJ)": -75.1, "r²SCAN-D4": -64.1, "range": "13.0 kJ/mol, 18% of their mean size", "signs": "agree"}, "entropy_at_298_K_J_mol_K": -192.4, "parting": ["Cu–O 2.04 Å, order 0.37; summed over that group's 2 donor atoms, 0.75", "Si–I 2.50 Å, order 0.96"], "forming": ["Cu–I 2.82 Å, order 0.35", "Si–O 1.84 Å, order 0.64"], "charge_on_the_first_reactants_atoms_e": 0.32, "spin_on_them": 0.99}]}], "rates": {"°C": [100, 200, 300, 400], "log10_rate_constant_cm3_per_molecule_and_s": {"ωB97M-V": [-9.8, -10.6, -11.6, -12.3], "PW6B95-D3(BJ)": [-9.7, -10.1, -11.1, -11.9], "PBE0-D3(BJ)": [-9.8, -10.5, -11.4, -12.2], "r²SCAN-D4": [-10.1, -11.3, -12.2, -12.8], "range": [0.4, 1.2, 1.1, 0.9]}, "ωB97M-V_log10_chance_per_collision": [-0.1, -0.9, -2.0, -2.7], "ωB97M-V_limited_at_300_°C_by": "a saddle", "ωB97M-V_tunnelling_factor_at_the_highest_saddle": [1.0, 1.0, 1.0, 1.0]}, "doubts": ["Some of these results are doubtful; see the notes after them."], "notes_on_the_results": {"doubts": ["In DFT the doublet path stops at an intermediate, and the rest of the way wasn't followed, so a higher saddle may have been missed.", "Its highest saddle lies below the free reactants in electronic energy, where transition-state theory overstates the rate. No barrier was sought on the way into the complex before it."]}, "run_times": ["search over shapes, conformers and spins, with the learned potential OrbMol-v2 (39 atoms): 197 s on 16 vCPUs (AMD EPYC).", "ωB97X-D3(BJ) relaxations and vibrations, and single points in four functionals, in PySCF (39 atoms): 6,426 s on 32 vCPUs (AMD EPYC).", "search over shapes, conformers and spins, with the learned potential OrbMol-v2, 3 runs (5 to 23 atoms): 13 to 169 s each on 4 vCPUs (AMD EPYC).", "ωB97X-D3(BJ) relaxations and vibrations, and single points in four functionals, in PySCF (5 atoms): 118 s on 4 vCPUs (AMD EPYC).", "ωB97X-D3(BJ) relaxations and vibrations, and single points in four functionals, in PySCF, 2 runs (21 to 23 atoms): 1,759 to 4,242 s each on 8 vCPUs (AMD EPYC).", "search for a reaction's path, with the learned potential OrbMol-v2 (44 atoms): 5,912 s on 16 vCPUs (AMD EPYC).", "ωB97X-D3(BJ) saddle search and vibrations, and single points in four functionals, in PySCF (44 atoms): 38,439 s on 32 vCPUs (AMD EPYC).", "ωB97X-D3(BJ) relaxation of a complex, its vibrations, and single points in four functionals, in PySCF, 2 runs (44 atoms): 37,261 to 38,784 s each on 32 vCPUs (AMD EPYC, Intel Xeon).", "search for a reaction's path, with the learned potential OrbMol-v2 (44 atoms): 3,245 s on 32 vCPUs (AMD EPYC)."]}